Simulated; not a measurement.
{"formula": "NH4SbF6", "space_group": "C2/c", "property": "effective masses", "method": {"name": "r²SCAN+rVV10 without spin–orbit coupling or phonons, as the bare bands' conductivity masses, averaged over each edge's carriers at 300 K", "program": "The DFT code and BoltzTraP2 26.3.1"}, "notes": ["A carrier's mass is the harmonic mean over directions.", "The distance to the next band is the least at one k-point, among the states within 0.1 eV of the edge.", "Values are capped at 50 mₑ. A heavier mass is only rough, and the interpolation's noise can make it far too light.", "Coordinates of k are in the reciprocal axes of the conventional cell.", "The remaining notes are on the crystal's structure and ground state.", "In a crystal of molecules, the gap in r²SCAN+rVV10 was typically 35 to 45% narrower than by G₀W₀ in our tests."], "caution": "Some of these results are doubtful; see the notes after them.", "structure": {"cell": {"a": 10.165, "b": 4.896, "c": 9.928, "beta": 99.48}, "sites": [["N", "4e", 0, 0.1132, 0.25], ["H", "8f", 0.0564, -0.0059, 0.1969], ["H", "8f", 0.0604, 0.2372, 0.3166], ["Sb", "4c", 0.25, 0.25, 0], ["F", "8f", 0.0928, 0.4056, 0.8994], ["F", "8f", 0.1474, 0.0577, 0.5358], ["F", "8f", 0.2157, 0.4156, 0.1625]], "relaxed_in": "r²SCAN+rVV10", "starting_structure": "a guess, made by putting other elements into another crystal's structure, and relaxing or resizing it with learned potentials"}, "values": {"electron_mass_mₑ": 0.82, "electron_masses_by_direction_mₑ": {"at 16° from the normal to the ab plane": 0.81, "along b": 0.82, "at 16° from a": 0.83}, "electron_density_of_states_mass_mₑ": 0.8, "effective_density_of_conduction_states_at_300_K_per_cm3": 1.8e+19, "conduction_bottom_at": "Γ", "distance_to_the_next_conduction_band_eV": 0.7, "hole_mass_mₑ": 29, "hole_masses_by_direction_mₑ": {"at 3° from the normal to the ab plane": 19, "along b": 32, "at 3° from a": "over 50"}, "hole_density_of_states_mass_mₑ": 29, "effective_density_of_valence_states_at_300_K_per_cm3": 3.9e+21, "valence_top_at": "near k = (0.69, 0, −0.1)", "distance_to_the_next_valence_band_eV": 0.0}, "ground_state": {"method": "r²SCAN+rVV10", "program": "dft", "energy_above_hull_meV_per_atom": 0, "magnetic_order": "none"}, "notes_on_the_results": {"notes": ["Holes, whose edge lies at a point near k = (0.69, 0, −0.1): 18.7 mₑ at 3° from the normal to the ab plane, 32.4 along b and 57 at 3° from a, with a harmonic mean of 29.5. Their density-of-states mass, with all bands and valleys, is 29.1 mₑ. At the edge's own wavevector, the next band lies 0.02 eV lower. Among the states within 0.1 eV of the edge, that vertical distance falls to zero."], "on_the_method": {"known_error": "We have no test on crystals of molecules or on bands as narrow as its holes', whose masses depend strongly on the functional, and whose real carriers often hop as small polarons."}}, "run_times": {"this_property": ["r²SCAN+rVV10 single point with band energies, 5 runs (24 atoms, 50 k-points): from 12 s (bands at 69 k-points) to 23 s (bands at 320 k-points) on 16 vCPUs (Intel Xeon), summing to 75 s.", "r²SCAN+rVV10 single point with band energies (24 atoms, 50 k-points, bands at 1 k-point): 13 s on 4 vCPUs (Intel Xeon).", "BoltzTraP2, band interpolation and Boltzmann transport (24 atoms, 11 bands, 326 irreducible k-points): 15 s on 4 vCPUs (Intel Xeon).", "Together these used 22 vCPU-minutes."]}}